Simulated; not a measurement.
{"title": "Electromigration barriers: the Si vacancy in Ta2Si", "crystal": {"formula": "Ta2Si", "structure": "CuAl2 type", "space group": "I4/mcm (140)", "r²SCAN conventional cell's edges in Å, and its angles": [6.166, 6.166, 5.051, 90.0, 90.0, 90.0]}, "method": "Plane-wave PAW DFT in our DFT code, in a periodic cell of 96 sites, at the perfect crystal's lattice at 0 K, with no spin–orbit coupling or zero-point energy. The learned potential PET-MAD proposed the starting structures, and gives none of the values. Structures and vibrations are r²SCAN's, without spin, with 0.25 eV of Gaussian smearing and k-points about 0.25 Å⁻¹ apart. Energies are single points on an interpolated mesh that is three times as fine, extrapolated from 0.15 eV of smearing to none, each with a search for lower electronic and magnetic states at 0.36 Å⁻¹. PBEsol and RPBE take those structures, scaled to their own volumes of the crystal. The smooth cutoff's middle is 360 eV in r²SCAN and 360 eV in the others. Each energy is corrected to zero pressure, by r²SCAN's stress and bulk modulus.", "lab_check": "This method missed its lab check. The main method differed from the measured values of 12 energies of vacancies' formation and migration by 12% on average; 5 elements' activation energies of self-diffusion by 3% on average; 5 elements' diffusion coefficients at high temperatures by a factor of 6.9 on average (all too low); 7 tracers' activation energies in compounds by 27% on average (5 too high); and 4 tracers' diffusion coefficients in compounds by a factor of 110 on average (all too low). Those are in Al, Co, Cu, Mo, MoSi2, Ni2Si, Ni3Al, NiAl, TiAl and W, and we found no firm value for Ru, Rh or Ir. Only the compounds' tracers were outside our limits. Compounds were taken as exactly stoichiometric, though a slight excess of one element can move their energies by more than these misses.", "our_tests": "In r²SCAN, in five or six crystals of high symmetry, cells of over twice the size moved 24 single defects' formation energies by 2% on average (0.13 eV at most), and 10 vacancies' barriers by 2% (0.08 eV). One of those cells' 9 searches for an interstitial missed its lowest form, by 0.2 eV. Denser k-points moved such energies by under 1% on average, and prefactors by up to threefold. A second search, on another potential, repeated 20 of 20 defects' barriers, and VASP's single points differed on 13 by under 1% on average (0.04 eV at most). A search can still miss a lower form or route. ", "about": "As this defect travels it carries 1 Si atom the other way. A migration barrier is the highest saddle of the lowest route found on which the defect advances without end, over the lowest form that has the same atoms, which needn't lie on that route. How much it carries depends on its number too, so the activation energy adds its formation energy, with atoms taken from or given to the bulk. That is an effective energy at 300 °C, with the chemical potentials that the bulk's single defects set at the exact composition. Rates are from classical harmonic transition-state theory, with the forms in equilibrium with each other, and are poor for barriers under about 0.15 eV. All methods use r²SCAN's vibrations of all the free atoms, in which any mode under 1.0 THz counts as that, but for a saddle's unstable one. Diffusion is that of a walk on the listed hops. A hop with no prefactor of its own takes that of r²SCAN's limiting one, and a form with no vibrations of its own takes the entropy of r²SCAN's lowest. The walk's count of parallel paths can be threefold off. The temperatures stand for a working chip, an accelerated test and the hottest step in making its wiring, at zero pressure. The current's force isn't calculated here. Lengths are in Å, volumes in Å³, charges in e and moments in μB. Bader charges are rough, and are left out where the program found their basins unstable.", "search": {"about": "The potential tried hops of near atoms of either element into an empty site, and of two in a chain where one alone fell back. The defect had to stay within about 5 Å across, with at most three further misplaced atoms or empty sites. It sought no saddle over 7 eV. r²SCAN screened the likely hops by single points, and refined the lowest routes by climbing-image elastic bands.", "on the potential": {"forms": 7, "elastic bands": 9}, "in r²SCAN": {"single points": 4, "relaxations": 2, "elastic bands": 3}}, "effective formation energy of its lowest form, eV": {"r²SCAN": 2.72, "PBEsol": 2.51, "RPBE": 2.42, "spread": "0.30 eV, or 12% of their mean size"}, "supercell": [[0.0, 12.332, 0.0], [-12.332, 0.0, 0.0], [-6.166, 6.166, 10.1026]], "perfect crystal, in r²SCAN": {"Si": {"mean Bader charge": -1.37, "mean Bader volume": 16.1}, "Ta": {"mean Bader charge": 0.68, "mean Bader volume": 16.0}}, "forms, with energies over each method's lowest": [{"form": 1, "energy, eV": {"r²SCAN": 0.0, "PBEsol": 0.0, "RPBE": 0.0}, "in r²SCAN": {"parts": [{"part": "Si vacancy", "neighbours": {"Si": "2 at 2.49", "Ta": "8 at 2.56"}, "neighbours in the perfect cell": {"Si": "2 at 2.53", "Ta": "8 at 2.63"}, "neighbours' mean Bader charges": {"Si": -1.51, "Ta": 0.54}}], "structure": {"elements, in order": "Si31Ta64", "positions": [[-6.1657, 12.3315, 1.2994], [-12.3323, 12.3322, 3.7885], [-12.3321, 12.3322, 1.2624], [-9.2225, 15.4042, 6.3007], [-9.2346, 3.0687, 3.7885], [-6.1661, 6.1664, 3.7885], [-6.166, 6.1663, 1.2624], [-15.4258, 15.3894, 6.3009], [-3.0975, 3.069, 3.7885], [-12.3317, 6.1656, 3.7885], [-12.3319, 6.1657, 1.267], [-12.3319, 6.1658, 8.8439], [-12.3318, 6.1657, 6.3101], [-9.2385, 9.2754, 6.3008], [-9.2351, 9.2633, 3.7886], [-6.1661, 6.1662, 8.8399], [-6.1662, 6.1661, 6.3146], [-15.4405, 9.2593, 6.301], [-3.0965, 9.2625, 3.7885], [-9.2382, 3.0569, 1.2761], [-15.4131, 9.2506, 8.8399], [-12.3322, 12.3323, 8.8398], [-12.3323, 12.3321, 6.3146], [-3.1096, 3.0723, 1.2762], [-9.2474, 9.2474, 8.8398], [-6.166, 12.3319, 8.8358], [-6.1656, 12.3315, 6.2775], [-9.2233, 9.2597, 1.2762], [-15.417, 15.4169, 8.8398], [-3.0933, 9.2745, 1.2761], [-9.2506, 15.4132, 8.8398], [-4.0912, 1.004, -0.0008], [-4.1365, 11.3623, 2.5668], [-5.1984, 2.028, 2.5678], [-5.1653, 4.0873, -0.0043], [-10.2533, 1.0007, -0.0042], [-10.2514, 11.3372, 2.5242], [-11.3299, 2.0777, 2.5278], [-11.3205, 4.0906, 0.0], [-7.1607, 4.0859, 2.524], [-7.1339, 14.3598, 5.0096], [-8.2437, 5.164, 5.0493], [-8.2435, 7.168, 2.5276], [-4.0866, 7.1752, 0.0057], [-4.0887, 5.1641, 2.5277], [-5.1706, 8.2472, 2.5242], [-5.162, 10.2569, -0.0009], [-13.3493, 4.0851, 2.5246], [-13.3342, 14.4096, 5.0494], [-14.4123, 5.1495, 5.0525], [-2.0803, 7.1825, 2.5246], [-10.2568, 7.1777, 0.0], [-10.2514, 5.1491, 2.5245], [-11.3155, 8.2463, 2.5245], [-11.3227, 10.2526, 0.0058], [-10.2512, 7.1832, 5.0525], [-10.2568, 5.1544, 7.577], [-11.3205, 8.2409, 7.577], [-11.3301, 10.2548, 5.0493], [-7.1352, 10.3034, 2.5671], [-7.1614, 8.2467, 5.0528], [-8.1943, 11.364, 5.0094], [-8.194, 13.3006, 2.567], [-4.0888, 7.1678, 5.0494], [-16.4187, 5.1566, 7.5713], [-5.165, 8.245, 7.5811], [-5.1964, 10.3022, 5.0103], [-13.3339, 10.2549, 2.5277], [-13.3484, 8.2462, 5.0525], [-14.4134, 11.3367, 5.0528], [-2.0806, 13.3271, 2.5242], [-13.3413, 10.2527, 7.5713], [-7.1698, 2.0747, -0.0009], [-8.2457, 5.1565, 0.0057], [-14.4109, 13.3329, 7.581], [-10.2519, 13.3268, 5.0529], [-10.2532, 11.3313, 7.5812], [-11.3223, 14.4117, 7.5712], [-11.315, 4.0852, 5.0525], [-7.17, 10.257, 7.5778], [-1.0097, 2.0797, 0.0058], [-2.075, 5.1544, 0.0], [-8.2407, 13.336, 7.578], [-4.1379, 13.3014, 5.0101], [-16.4231, 11.3279, 7.5779], [-5.1623, 14.4067, 7.5778], [-5.1714, 4.0857, 5.0529], [-13.3437, 16.4226, 7.5771], [-7.1671, 8.2449, -0.0041], [-8.2407, 11.3281, -0.0008], [-14.4071, 7.1775, 7.577], [-7.1667, 16.4194, 7.5813], [-1.0114, 8.241, 0.0001], [-2.079, 11.3311, -0.004], [-8.2457, 7.1755, 7.5713]]}}}, {"form": 2, "energy, eV": {"r²SCAN": 6.84, "PBEsol": 6.63, "RPBE": 6.31}, "in r²SCAN": {"parts": ["Si vacancy", "Si vacancy", {"part": "Si interstitial", "neighbours": {"Ta": "1 at 2.24, 2 at 2.33, 2 at 2.50", "Si": "2 at 2.52"}}], "the parts' distances from each other": [5.04, 2.63, 2.62], "other atoms far off any site, with that distance": [["Ta", 0.76]]}}], "hops, with energies likewise": [{"hop": 1, "from form": 1, "to form": 1, "moves": ["Si goes 2.45 Å along about ⟨001⟩, from Si's site to Si's site"], "saddle, eV": {"r²SCAN": 1.42, "PBEsol": 1.39, "RPBE": 1.29}, "r²SCAN Vineyard prefactor from form 1, THz": 3.0}, {"hop": 2, "from form": 1, "to form": 2, "moves": ["Si goes 2.59 Å, from Si's site to off the sites"], "saddle, eV": {"r²SCAN": 6.98, "PBEsol": 6.76, "RPBE": 6.44}, "r²SCAN Vineyard prefactor from form 1, THz": 16.0}], "directions": {"in the basal plane": {"the hops in one period of r²SCAN's route, each in some orientation and sense": [2, 2], "limiting hop": {"r²SCAN": 2, "PBEsol": 2, "RPBE": 2}, "migration barrier, eV": {"r²SCAN": 6.98, "PBEsol": 6.76, "RPBE": 6.44, "spread": "0.54 eV, or 8% of their mean size"}, "activation energy, with its formation, eV": {"r²SCAN": 9.7, "PBEsol": 9.26, "RPBE": 8.85, "spread": "0.85 eV, or 9% of their mean size"}, "r²SCAN migration volume": 12.7, "rates": {"r²SCAN unstable mode, i THz": 2.7, "r²SCAN Vineyard prefactor from form 1, in the fixed cell, THz": 16.0, "prefactor with thermal expansion, as used, THz": 900.0, "log10 of the passages over one such saddle each way, per second, over the number of defects in the lowest form": {"100 °C": {"r²SCAN": -79.3, "PBEsol": -76.3, "RPBE": -72.0, "spread": 7.3}, "300 °C": {"r²SCAN": -46.4, "PBEsol": -44.5, "RPBE": -41.7, "spread": 4.7}, "400 °C": {"r²SCAN": -37.3, "PBEsol": -35.6, "RPBE": -33.2, "spread": 4.1}}}, "log10 of the defect's own diffusion coefficient at 300 °C, in cm²/s": {"r²SCAN": -61.2, "PBEsol": -59.2, "RPBE": -56.4}, "limiting saddle, in r²SCAN": {"moving atoms": [{"element": "Si", "off the straight line": 0.12, "neighbours": {"Ta": "1 at 2.24, 1 at 2.26, 1 at 2.39, 1 at 2.51, 1 at 2.78", "Si": "1 at 2.36, 1 at 2.81"}, "Bader charge": -0.55, "Bader volume": 14.8}], "structure": {"elements, in order": "Si31Ta64", "positions": [[-6.1568, 12.336, 1.3076], [-12.4937, 12.2657, 3.6995], [-12.3726, 12.3259, 1.2435], [-8.4906, 13.728, 5.4022], [-9.2312, 3.0647, 3.9051], [-6.1781, 6.2072, 3.7753], [-6.1677, 6.1769, 1.2592], [-15.3789, 15.4139, 6.3303], [-3.0526, 3.0942, 3.7548], [-12.3126, 6.1521, 3.7936], [-12.306, 6.1711, 1.2697], [-12.2959, 6.1633, 8.8364], [-12.3121, 6.1583, 6.3168], [-9.2681, 9.2531, 6.3136], [-9.2639, 9.2564, 3.7824], [-6.1714, 6.1505, 8.8283], [-6.1708, 6.2052, 6.3364], [-15.4473, 9.243, 6.3152], [-3.1125, 9.2515, 3.7807], [-9.2218, 3.0284, 1.3345], [-15.4219, 9.2353, 8.8718], [-12.3515, 12.3547, 8.8349], [-12.4628, 12.2785, 6.3699], [-3.0839, 3.1176, 1.2412], [-9.2486, 9.2729, 8.8272], [-6.1013, 12.3295, 8.8535], [-6.167, 12.3956, 6.2508], [-9.2259, 9.2852, 1.2851], [-15.4001, 15.4523, 8.8587], [-3.1107, 9.2601, 1.2459], [-9.2473, 15.405, 8.7677], [-4.075, 1.021, -0.0087], [-4.14, 11.3432, 2.5467], [-5.1441, 2.0614, 2.491], [-5.1705, 4.0972, -0.0249], [-10.263, 0.9942, 0.0282], [-10.2929, 11.3595, 2.5195], [-11.357, 2.0785, 2.5222], [-11.3103, 4.0831, 0.0282], [-7.1527, 4.0982, 2.5348], [-6.5799, 14.8104, 4.9604], [-8.2528, 5.1599, 5.0839], [-8.255, 7.18, 2.5206], [-4.1035, 7.1804, -0.0152], [-4.0564, 5.2225, 2.4742], [-5.1854, 8.2661, 2.5167], [-5.16, 10.2542, -0.017], [-13.3277, 4.0909, 2.5105], [-13.3464, 14.3792, 5.0367], [-14.3869, 5.1729, 5.0526], [-2.0575, 7.1871, 2.5193], [-10.2251, 7.1957, 0.017], [-10.2338, 5.1392, 2.534], [-11.3172, 8.2433, 2.5311], [-11.3198, 10.2528, 0.0128], [-10.2363, 7.1611, 5.0492], [-10.2103, 5.1058, 7.5148], [-11.3312, 8.2488, 7.5757], [-11.3802, 10.2426, 5.0381], [-7.143, 10.312, 2.5747], [-7.1728, 8.2781, 5.056], [-8.2398, 11.258, 5.0428], [-8.1385, 13.2853, 2.6835], [-4.0943, 7.1884, 5.0505], [-16.3796, 5.2087, 7.6207], [-5.1724, 8.2599, 7.603], [-5.2045, 10.3357, 5.0242], [-13.3665, 10.2121, 2.4878], [-13.3574, 8.2337, 5.0495], [-14.4775, 11.3092, 5.0521], [-2.1491, 13.344, 2.4642], [-13.3672, 10.2233, 7.6046], [-7.1746, 2.0639, 0.029], [-8.2474, 5.1396, 0.0291], [-14.4593, 13.3507, 7.6216], [-10.6455, 13.2204, 4.9701], [-10.299, 11.3331, 7.5631], [-11.2951, 14.4202, 7.5045], [-11.31, 4.055, 5.0769], [-7.1559, 10.2753, 7.5765], [-1.0047, 2.0775, -0.017], [-2.0453, 5.178, -0.0145], [-8.2036, 13.2761, 7.7345], [-4.074, 13.3014, 5.0168], [-16.415, 11.3139, 7.5839], [-5.137, 14.4308, 7.6109], [-4.9218, 4.3258, 5.0498], [-13.3091, 16.4121, 7.592], [-7.1636, 8.2595, 0.006], [-8.223, 11.3516, 0.0146], [-14.3791, 7.1822, 7.5903], [-7.2042, 16.4031, 7.5198], [-0.9974, 8.2506, 0.0122], [-2.0901, 11.3161, -0.0334], [-8.2624, 7.1789, 7.5832]]}}}, "along c": {"the hops in one period of r²SCAN's route, each in some orientation and sense": [1, 1], "limiting hop": {"r²SCAN": 1, "PBEsol": 1, "RPBE": 1}, "migration barrier, eV": {"r²SCAN": 1.42, "PBEsol": 1.39, "RPBE": 1.29, "spread": "0.12 eV, or 9% of their mean size"}, "activation energy, with its formation, eV": {"r²SCAN": 4.14, "PBEsol": 3.9, "RPBE": 3.71, "spread": "0.43 eV, or 11% of their mean size"}, "r²SCAN migration volume": 2.7, "rates": {"r²SCAN unstable mode, i THz": 5.7, "r²SCAN Vineyard prefactor from form 1, in the fixed cell, THz": 3.0, "prefactor with thermal expansion, as used, THz": 7.2, "log10 of the passages over one such saddle each way, per second, over the number of defects in the lowest form": {"100 °C": {"r²SCAN": -6.3, "PBEsol": -5.9, "RPBE": -4.6, "spread": 1.7}, "300 °C": {"r²SCAN": 0.4, "PBEsol": 0.6, "RPBE": 1.5, "spread": 1.1}, "400 °C": {"r²SCAN": 2.2, "PBEsol": 2.4, "RPBE": 3.2, "spread": 1.0}}}, "log10 of the defect's own diffusion coefficient at 300 °C, in cm²/s": {"r²SCAN": -14.8, "PBEsol": -14.6, "RPBE": -13.7}, "limiting saddle, in r²SCAN": {"moving atoms": [{"element": "Si", "off the straight line": 0.0, "neighbours": {"Ta": "4 at 2.45"}, "Bader charge": -1.02, "Bader volume": 18.2}], "structure": {"elements, in order": "Si31Ta64", "positions": [[-6.166, 12.332, 2.5256], [-12.332, 12.332, 3.784], [-12.332, 12.332, 1.2673], [-9.2232, 15.4114, 6.3009], [-9.2657, 3.105, 3.8101], [-6.166, 6.166, 3.784], [-6.166, 6.166, 1.2673], [-15.4186, 15.3893, 6.3009], [-3.061, 3.0997, 3.8101], [-12.332, 6.166, 3.7988], [-12.332, 6.166, 1.2524], [-12.332, 6.166, 8.8934], [-12.332, 6.166, 6.3445], [-9.2454, 9.2748, 6.3009], [-9.271, 9.2324, 3.8101], [-6.166, 6.166, 8.8312], [-6.166, 6.166, 6.3227], [-15.4408, 9.2526, 6.3009], [-3.0663, 9.227, 3.8101], [-9.2657, 3.105, 1.2412], [-15.3892, 9.2454, 8.853], [-12.332, 12.332, 8.8312], [-12.332, 12.332, 6.3227], [-3.061, 3.0996, 1.2412], [-9.2526, 9.2232, 8.8531], [-6.166, 12.332, 8.8094], [-6.166, 12.332, 6.2606], [-9.271, 9.2323, 1.2412], [-15.4114, 15.4408, 8.853], [-3.0663, 9.227, 1.2412], [-9.2747, 15.4186, 8.853], [-4.1565, 0.9742, 0.0852], [-3.9434, 11.2918, 2.5256], [-5.1258, 2.2226, 2.5256], [-5.1724, 4.0865, -0.0025], [-10.2526, 0.9936, -0.0024], [-10.2653, 11.2823, 2.5257], [-11.3308, 2.0916, 2.5256], [-11.3268, 4.0982, -0.0192], [-7.2158, 4.0992, 2.5256], [-7.1402, 14.3415, 4.9661], [-8.2417, 5.1775, 5.0627], [-8.2576, 7.1672, 2.5257], [-4.0903, 7.1545, -0.0114], [-4.0744, 5.1648, 2.5256], [-5.1162, 8.2327, 2.5256], [-5.1917, 10.3224, 0.0852], [-13.3325, 4.096, 2.5257], [-13.3205, 14.4077, 5.0627], [-14.3998, 5.1608, 5.0705], [-2.07, 7.1664, 2.5256], [-10.2642, 7.1712, -0.0192], [-10.262, 5.1656, 2.5256], [-11.3316, 8.236, 2.5256], [-11.3435, 10.2563, -0.0114], [-10.2642, 7.1712, 5.0705], [-10.2609, 5.1535, 7.6021], [-11.3195, 8.2371, 7.6022], [-11.3435, 10.2563, 5.0627], [-7.2062, 10.1094, 2.5257], [-7.1596, 8.2455, 5.0538], [-8.1755, 11.3578, 4.9661], [-8.3886, 13.3722, 2.5256], [-4.0903, 7.1545, 5.0627], [-16.4127, 5.1623, 7.5712], [-5.1623, 8.2513, 7.5827], [-5.1917, 10.3225, 4.966], [-13.3332, 10.2404, 2.5256], [-13.3372, 8.2338, 5.0705], [-14.4115, 11.3384, 5.0537], [-2.0667, 13.3818, 2.5257], [-13.3357, 10.2467, 7.5712], [-7.1403, 2.0095, 0.0852], [-8.2417, 5.1775, -0.0114], [-14.4173, 13.3357, 7.5827], [-10.2526, 13.3257, 5.0538], [-10.2467, 11.3283, 7.5828], [-11.3283, 14.4173, 7.5712], [-11.3268, 4.0982, 5.0705], [-7.1785, 10.2609, 7.5518], [-0.9885, 2.0757, -0.0114], [-2.0678, 5.1608, -0.0192], [-8.2371, 13.3445, 7.5518], [-4.1565, 13.3063, 4.9661], [-16.4269, 11.3195, 7.5518], [-5.1535, 14.4031, 7.5518], [-5.1724, 4.0865, 5.0538], [-13.3445, 16.4269, 7.6021], [-7.1597, 8.2455, -0.0024], [-8.1755, 11.3578, 0.0853], [-14.4031, 7.1785, 7.6021], [-7.1697, 16.4127, 7.5827], [-1.0052, 8.2338, -0.0192], [-2.0794, 11.3384, -0.0025], [-8.2513, 7.1697, 7.5712]]}}}}, "for reference, copper's vacancy, calculated alike": {"migration barrier, eV": {"r²SCAN": 0.81, "PBEsol": 0.82, "RPBE": 0.69}, "activation energy, with its formation, eV": {"r²SCAN": 1.96, "PBEsol": 2.07, "RPBE": 1.68}}, "doubts": ["Some of these results are doubtful; see the notes after them."], "notes_on_the_results": {"doubts": ["The potential's search left paths untried or unsettled that might be lower in the basal plane."]}, "run_times": ["r²SCAN relaxation of the crystal, and its stresses in each functional, in our DFT code (6 atoms): 77 s on 16 vCPUs (AMD EPYC).", "r²SCAN relaxation in our DFT code, 2 runs (95 to 96 atoms): 20 to 108 s each on 16 vCPUs (AMD EPYC).", "r²SCAN single point, with a search for lower electronic states, in our DFT code (96 atoms): 628 s on 16 vCPUs (AMD EPYC).", "PBEsol single point, with a search for lower electronic states, in our DFT code (96 atoms): 270 s on 16 vCPUs (AMD EPYC).", "RPBE single point, with a search for lower electronic states, in our DFT code (96 atoms): 248 s on 16 vCPUs (AMD EPYC).", "r²SCAN vibrations in our DFT code, 5 runs (95 to 96 atoms): 15 to 901 s each on one H200.", "search for forms and paths on a learned potential (95 atoms): 407 s on 16 vCPUs (AMD EPYC).", "r²SCAN single points on proposed structures in our DFT code (95 atoms): 286 s on 16 vCPUs (AMD EPYC).", "r²SCAN climbing-image elastic band in our DFT code, 3 runs (95 atoms): 30 to 39 s each on one H200.", "r²SCAN relaxation in our DFT code (95 atoms): 14 s on one H200.", "r²SCAN single point, with a search for lower electronic states, in our DFT code, 4 runs (95 atoms): 23 to 30 s each on one H200.", "PBEsol single point, with a search for lower electronic states, in our DFT code, 4 runs (95 atoms): 15 to 26 s each on one H200.", "RPBE single point, with a search for lower electronic states, in our DFT code, 4 runs (95 atoms): 16 to 23 s each on one H200."]}